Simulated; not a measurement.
{"formula": "Tl2SrNb6Cl18", "space_group": "R-3", "property": "Bader charges", "method": {"name": "r²SCAN, with Bader's analysis of the density", "program": "our DFT code", "known_error": "In our tests on over 100 crystals, our DFT code's and VASP's mean charges of an element differed by 0.01 e in the median, and by about 0.3 e at most, in perchlorates, where our DFT code's match a calculation with all the electrons."}, "notes": ["Sites are numbered by element in the order of the structure's list, and are given only where an element's atoms differ by 0.05 e or more.", "A Bader charge is not an oxidation state: in a salt it's usually smaller, and in an alloy it also counts how the atoms share the space.", "Our own script averages the atoms' charges, and gives any maximum of the density on a bond between two like atoms of a non-metal or metalloid to those atoms.", "The values leave out spin–orbit coupling."], "structure": {"cell": {"a": 9.402, "c": 26.161}, "sites": [["Tl", "6c", 0, 0, 0.2783], ["Sr", "3a", 0, 0, 0], ["Nb", "18f", 0.0292, 0.1924, 0.5455], ["Cl", "18f", 0.0344, 0.2255, 0.392], ["Cl", "18f", 0.0417, 0.2749, 0.937], ["Cl", "18f", 0.0724, 0.2484, 0.1666]], "relaxed_in": "r²SCAN", "starting_structure": "a guess, made by putting other elements into another crystal's structure, and relaxing or resizing it with learned potentials"}, "values": {"mean_charges_e": {"Tl": 0.81, "Sr": 1.65, "Nb": 1.39, "Cl": -0.65}, "charges_of_unlike_sites_e": {"Cl1": -0.62, "Cl2": -0.72, "Cl3": -0.6}, "mean_basin_volumes_Å3": {"Tl": 32.1, "Sr": 19.4, "Nb": 13.8, "Cl": 27.8}}, "ground_state": {"method": "r²SCAN", "program": "our DFT code", "energy_above_hull_meV_per_atom": 0, "magnetic_order": "none"}, "notes_on_the_results": {"notes": ["The remaining notes are on the crystal's structure and ground state.", "At its size, the gap in r²SCAN is typically 20 to 40% too narrow, by our tests, and can be under half the real one."]}, "run_times": {"this_property": ["Our DFT code, r²SCAN single point with Bader charges (27 atoms, 4×4×4 k-mesh): 24 s on 16 vCPUs (Intel Xeon)."]}}